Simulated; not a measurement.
{"formula": "FrKSb3", "space_group": "Fmmm", "property": "plasma frequency and Fermi velocity", "method": {"name": "r²SCAN+rVV10", "program": "The DFT code and BoltzTraP2 26.3.1", "known_error": "In our tests on 28 metals, its plasma frequencies missed the measured ones by 13% in the median and were mostly too high, most of all in the magnets Fe and FeSn, at 1.7 and 2.6 times the measured."}, "notes": ["BoltzTraP2 interpolated the bands from 615 irreducible k-points. The sums over the Fermi surface are at 300 K, without spin–orbit coupling. The plasma frequency is Drude's, unscreened. All electrons are taken to have one mean free path λ, which isn't calculated. Correlations that make electrons heavier are left out.", "The remaining notes are on the crystal's structure and ground state.", "Nearly all the compounds of Fr from which the hull is built are copies of like elements' compounds, so a missing competing phase is likelier than usual."], "caution": "Some of these results are doubtful; see the notes after them.", "structure": {"cell": {"a": 9.024, "b": 10.897, "c": 17.782}, "sites": [["Fr", "8f", 0.25, 0.25, 0.25], ["K", "8h", 0, 0.2342, 0], ["Sb", "8i", 0, 0, 0.1503], ["Sb", "16n", 0.2259, 0, 0.4219]], "relaxed_in": "r²SCAN+rVV10", "starting_structure": "a guess, made by putting other elements into another crystal's structure, with its cell estimated from like compounds, by learned potentials and a fit to DFT's volumes"}, "values": {"plasma_frequency_eV": 0.32, "rms_fermi_velocity_1e5_m_per_s": 2.49, "resistivity_times_mean_free_path_1e-16_ohm_m2": null, "lowest_plasma_frequency_eV": 0.16, "highest_plasma_frequency_eV": 0.49, "resistivity_times_mean_free_path_along_best_axis_1e-16_ohm_m2": 604, "resistivity_times_mean_free_path_along_worst_axis_1e-16_ohm_m2": null}, "ground_state": {"method": "r²SCAN+rVV10", "program": "dft", "energy_above_hull_meV_per_atom": 36, "magnetic_order": "none"}, "notes_on_the_results": {"notes": ["The plasma frequency is 0.49 eV along a, 0.23 along b and 0.16 along c, with a root mean square of 0.32. On their own k-mesh, these sums have 0.028 states per eV and atom at the Fermi level.", "The resistivity times λ is 604 × 10⁻¹⁶ Ω m² along a, 2300 along b and 4000 along c, with a harmonic mean of 1300. A product of over 999 isn't given as a value, since it is only rough, and the k-mesh's noise can make it far too low.", "A plasma frequency under 0.2 eV may be mostly the k-mesh's noise.", "In this method it has few carriers, whose number rests on a slight overlap of the bands, so these figures are only rough.", "The remaining notes are on the crystal's structure and ground state.", "The ground state's bands, in r²SCAN+rVV10, touch or overlap only slightly, and that functional can close a real gap."]}, "run_times": {"this_property": ["r²SCAN+rVV10 single point with band energies, 7 runs (10 atoms, 135 k-points): from 11 s (bands at 40 k-points) to 1.8 min (bands at 615 k-points) on 16 vCPUs, summing to 6.5 min.", "BoltzTraP2, band interpolation and Boltzmann transport, 4 runs (10 atoms, 3 bands): from 2 s (40 irreducible k-points) to 3 s (615 irreducible k-points) on 4 vCPUs (Intel Xeon), summing to 10 s.", "Together these used 1.7 vCPU-hours."]}}